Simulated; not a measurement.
{"material": "P-3m1 SbTe(0001) on Fd-3m La₂Zr₂O₇(110)", "family": "junctions of semiconductors and insulators", "design": {"substrate": "La2Zr2O7", "film": "SbTe", "fit": 1}, "method": "Our DFT code. r²SCAN+rVV10 with PAW at 480 eV and a dipole correction, on two stoichiometric slabs that meet at one interface, in vacuum. A metal's slab is about 12 Å thick, and another's about 18 to 22 Å, or less in the densest crystals. The learned potential PET-MAD, with D3, thins the strained film, relaxes each slab's far face, and searches the placings of a few stored endings. It moves a magnetic metal, and some other magnets, only as a whole, and those thin as a usual metal does. For up to three pairs of endings, DFT then relaxes up to 6 Å on each side of the interface, with the rest of the film rigid, and the same atoms of each slab alone. The values are those of the pair with the highest work of separation less the cost of its two cuts, which is the potential's less what the bare slabs gain in DFT. Band edges are the unstrained bulk crystals' in HSE06, plus spin–orbit shifts from r²SCAN in VASP where an element is as heavy as Cu (in a magnet, only with Se, Br, Te or I). They are lined up by the atoms' potentials in each slab's middle, and followed to the interface along any field there. Where a metal's carriers enter r²SCAN's own bands, they are read just behind the relaxed atoms. The crystals were relaxed once beforehand in VASP's r²SCAN+rVV10, and PET-MAD ranked their faces.", "check_against_measurements": {"summary": "The valence offsets were compared with published measurements on 103 pairs, whatever face was measured, and the conduction offsets on 40, many of them derived from measured gaps. They were 0.91 and 0.93 eV off (root mean square). Half of the valence offsets were within 0.38 eV, but 19 missed by over 1 eV, and the worst by 3.9 eV. Sorted afterwards, those with a face that is said to be made neutral by a partly filled plane, or with a warning of a field, did no better than predicting no change, and those with a gap of over 6 eV were about 1.2 eV off. The work and the dipole are unchecked. About a fifth of the library was added after this comparison: most of its magnets, ordered alloys and semimetals, every crystal of over 24 atoms, and those with Pr, Nd or a noble gas.", "properties": {"valence offset": {"bar": "missed, with a mean error in a change of 0.92 eV, against a bar of 0.35 and 1.76 for predicting no change", "least_change_taken_as_resolved": "0.95 eV"}, "conduction offset": {"bar": "missed, with a mean error in a change of 0.70 eV, against a bar of 0.35 and 1.42 for predicting no change", "least_change_taken_as_resolved": "0.95 eV"}}}, "known_limit": "Our DFT code often warns that a k-mesh, which is shifted off Γ, lacks the crystal's symmetry. For 107 bulk crystals with that warning, the HSE06 gaps were within 0.1 eV of VASP's. Its effect on the slabs is untested.", "no_result": "The band edges of bulk SbTe couldn't be calculated, so no DFT was run on the interface. The electrons did not reach self-consistency.", "run_times": ["r²SCAN+rVV10 potentials and edges of a bulk crystal in our DFT code, 2 runs (12 to 22 atoms): 6 to 9 s each on 16 vCPUs (AMD EPYC).", "HSE06 band edges of a bulk crystal in our DFT code (22 atoms): 13 s on 60 vCPUs (AMD EPYC).", "HSE06 band edges of a bulk crystal in our DFT code (12 atoms): 38 s on 16 vCPUs (AMD EPYC).", "structure search with the learned potential PET-MAD and D3 (340 atoms): 1,157 s on 16 vCPUs (AMD EPYC)."]}